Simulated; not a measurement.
{"material": "P4₂/mnm TiO₂(110) on Ibam Ba₂ZnSb₂(110)", "family": "junctions of semiconductors and insulators", "design": {"substrate": "Ba2ZnSb2", "film": "TiO2", "fit": 1}, "method": "One abrupt interface between two stoichiometric slabs in vacuum, at 0 K, with the film strained to the substrate. Indices are on the axes of each space group's standard setting. Each crystal was relaxed beforehand in r²SCAN+rVV10 in VASP. The learned potential PET-MAD ranked its faces and endings, and with D3 chose the arrangement, and but for magnetic metals and some other magnets set the film's thinning and inner displacements and each slab's far face, which DFT holds as they are. r²SCAN+rVV10 in our DFT code (PAW, 480 eV, dipole correction) relaxed up to 6 Å on each side of the interface, and the same atoms of each slab alone, for up to three pairs of endings. The values are those of the pair with the highest work of separation less the cost of its two cuts, which is the potential's less what the bare slabs gain in DFT. Band edges are those of the unstrained bulk crystals in HSE06, plus any spin–orbit shift from r²SCAN in VASP, lined up by the atoms' potentials in each slab's middle, and followed to the interface along any field there.", "check_against_measurements": {"summary": "The valence offsets were compared with published measurements on 103 pairs, whatever face was measured, and the conduction offsets on 40, many of them derived from measured gaps. They were 0.91 and 0.93 eV off (root mean square). Half of the valence offsets were within 0.38 eV, but 19 missed by over 1 eV, and the worst by 3.9 eV. Sorted afterwards, those with a face that is said to be made neutral by a partly filled plane, or with a warning of a field, did no better than predicting no change, and those with a gap of over 6 eV were about 1.2 eV off. The work and the dipole are unchecked. About a fifth of the library was added after this comparison: most of its magnets, ordered alloys and semimetals, every crystal of over 24 atoms, and those with Pr, Nd or a noble gas.", "properties": {"valence offset": {"bar": "missed, with a mean error in a change of 0.92 eV, against a bar of 0.35 and 1.76 for predicting no change", "least_change_taken_as_resolved": "0.95 eV"}, "conduction offset": {"bar": "missed, with a mean error in a change of 0.70 eV, against a bar of 0.35 and 1.42 for predicting no change", "least_change_taken_as_resolved": "0.95 eV"}}}, "known_limit": "Our DFT code often warns that a k-mesh, which is shifted off Γ, lacks the crystal's symmetry. For 107 bulk crystals with that warning, the HSE06 gaps were within 0.1 eV of VASP's. Its effect on the slabs is untested.", "warnings": ["Nothing tests how far the two crystals would react in time, or whether this interface could be grown. Other faces, endings or oxygen contents can give very different values."], "caution": "Some of these results are doubtful; see the notes after them.", "substrate": {"formula": "Ba2ZnSb2", "space_group": "Ibam", "lattice_lengths_A": [7.205, 14.174, 6.968], "face": "(110)", "cells_in_the_ending": 1, "outer_planes_before_relaxing": "Ba, Sb at 0.8 Å, Ba at 1.8 Å, Sb at 2.2 Å", "on_the_relaxed_bare_face": "each element's outermost atom lies at a depth of 0.0 Å for Ba, 0.6 Å for Sb and 2.6 Å for Zn", "hse06_gap_eV": 0.62, "r2scan_rvv10_gap_without_spin_orbit_coupling_eV": 0.56, "spin_orbit_coupling_included": true, "bare_ionisation_energy_eV": 2.59, "bare_electron_affinity_eV": 1.97}, "film": {"formula": "TiO2", "space_group": "P4_2/mnm", "lattice_lengths_A": [4.587, 4.587, 2.957], "face": "(110)", "cells_in_the_ending": 1, "outer_planes_before_relaxing": "O, Ti₂O₂ at 1.3 Å, O at 2.5 Å", "on_the_relaxed_bare_face": "each element's outermost atom lies at a depth of 0.0 Å for O and 1.1 Å for Ti", "note": "The lattice lengths are the unstrained crystal's, and the bare levels the strained film's.", "hse06_gap_eV": 3.37, "r2scan_rvv10_gap_without_spin_orbit_coupling_eV": 2.21, "spin_orbit_coupling_included": false, "bare_ionisation_energy_eV": 8.12, "bare_electron_affinity_eV": 4.74}, "fit": "3 cells of TiO₂(110) on 1 of Ba₂ZnSb₂(110), with [1-1-1] along [001], in 55.4 Å² and 148 atoms; the film is strained by −1.1% and −2.7% in the plane and +0.9% along its normal", "values": {"valence_offset_eV": -3.08, "conduction_offset_eV": -0.32, "work_of_separation_J_per_m2": 0.85, "shortest_distance_across_A": 2.56, "interface_dipole_eV": 2.45, "alignment": "staggered (type II), with the lower conduction edge in TiO₂ and the higher valence edge in Ba₂ZnSb₂"}, "standard_errors": {"valence_offset_eV": 0.2, "conduction_offset_eV": 0.2, "interface_dipole_eV": 0.2}, "definitions": {"valence_offset_eV": "The film's valence edge less the substrate's.", "conduction_offset_eV": "The film's conduction edge less the substrate's.", "work_of_separation_J_per_m2": "The energy to part the interface into two relaxed slabs, with the film still strained.", "shortest_distance_across_A": "The shortest distance between an atom of the substrate and one of the film.", "interface_dipole_eV": "How far joining raises the film's levels against the substrate's, from where a common vacuum level puts them.", "standard_errors": "Rough allowances for tied endings, a field in a slab, charge in r²SCAN's bands or a semimetal's gap on the k-mesh. They aren't statistical, and leave out the method's own error."}, "search": ["the learned potential PET-MAD, with D3's dispersion, relaxed 32 placings, and has a work of separation of 1.07 J/m² for this one", "Ba₂ZnSb₂ ends, before relaxing and in one cell of its face, in Ba, Sb at 0.8 Å, Ba at 1.8 Å, Sb at 2.2 Å", "TiO₂ ends, before relaxing and in one cell of its face, in O, Ti₂O₂ at 1.3 Å, O at 2.5 Å"], "other_endings": [], "bonding": "shortest distance across 2.56 Å (O–Ba, the film's atom first); contacts within 1.17 times their covalent radii and 0.7 Å of both atoms' shortest: O–Ba 7.2 per nm² at 2.56–2.96 Å", "structure": {"cell_A": [[6.968, 0.0, 0.0], [-3.484, 7.95, 0.0], [0.0, 0.0, 60.48]], "symbols": "Ba Sb Ba Sb Zn Zn Sb Ba Sb Ba Ba Sb Ba Sb Zn Zn Sb Ba Sb Ba Ba Sb Ba Sb Zn Zn Sb Ba Sb Ba Ba Sb Ba Sb Zn Zn Sb Ba Sb Ba O Ti Ti O O O O Ti Ti O O O O Ti Ti O O O O Ti Ti O O O O Ti Ti O O O O Ti Ti O O O O Ti Ti O O O O Ti Ti O O O O Ti Ti O O O O Ti Ti O O O O Ti Ti O O O O Ti Ti O O O O Ti Ti O O O O Ti Ti O O O O Ti Ti O O O O Ti Ti O O O O Ti Ti O O O O Ti Ti O O O", "substrate_atoms": 40, "positions_from_the_learned_potential_A": [[-0.0, 1.15, 7.62], [3.48, 1.13, 8.18], [3.48, 4.51, 9.25], [-0.0, 3.84, 9.59], [1.8, 1.83, 10.25], [5.16, 1.83, 10.25], [3.48, 7.71, 10.79], [-0.0, 7.02, 11.15], [3.48, 2.56, 12.25], [-0.0, 2.6, 12.97], [3.48, 5.77, 13.83], [-0.0, 5.8, 14.58], [3.48, 1.28, 15.58], [-0.0, 0.65, 16.0], [-1.74, 6.53, 16.61], [1.74, 6.53, 16.61], [3.48, 4.46, 17.22], [0.0, 3.83, 17.64], [-0.0, 7.25, 18.64], [3.48, 7.29, 19.4], [3.48, 2.51, 20.25], [-0.0, 2.54, 21.01], [-0.0, 5.96, 22.01], [3.48, 5.33, 22.42], [5.23, 3.26, 23.03], [1.74, 3.26, 23.03], [3.48, 1.2, 23.64], [0.0, 0.57, 24.06], [-0.0, 3.99, 25.06], [3.48, 4.02, 25.82], [0.0, 7.19, 26.67], [3.46, 7.25, 27.31], [-0.0, 2.69, 28.49], [3.49, 2.03, 28.83], [1.82, 7.8, 29.43], [-1.82, 7.76, 29.37], [0.01, 5.82, 29.97], [3.41, 5.12, 31.26], [0.06, 0.67, 31.35], [3.43, 0.69, 32.07], [-0.22, 3.87, 52.86], [2.68, 5.19, 51.33], [-0.8, 5.19, 51.77], [1.0, 6.02, 51.69], [3.2, 7.01, 51.69], [-0.22, 3.86, 50.28], [2.68, 5.19, 49.54], [-0.21, 3.87, 48.42], [2.11, 6.52, 48.17], [-3.13, 7.32, 48.29], [0.37, 5.71, 48.29], [2.68, 5.19, 46.98], [-0.22, 3.86, 46.28], [2.68, 5.19, 44.99], [-0.8, 5.19, 44.99], [0.96, 6.0, 44.99], [3.25, 7.03, 44.99], [-0.22, 3.87, 43.7], [2.68, 5.19, 43.01], [-0.22, 3.86, 41.72], [2.1, 6.51, 41.72], [-3.11, 7.33, 41.72], [0.34, 5.7, 41.72], [2.68, 5.19, 40.43], [-0.22, 3.86, 39.73], [2.68, 5.19, 38.28], [-0.8, 5.19, 38.57], [0.94, 6.0, 38.44], [3.27, 7.04, 38.39], [-0.2, 3.88, 37.17], [2.62, 5.17, 36.41], [-0.22, 3.86, 35.38], [2.08, 6.49, 34.95], [-3.09, 7.31, 35.07], [0.27, 5.67, 34.94], [2.7, 5.18, 33.79], [-1.38, 6.52, 52.86], [1.52, 7.84, 51.33], [-1.96, 7.84, 51.77], [3.32, 0.72, 51.69], [5.52, 1.71, 51.69], [-1.38, 6.51, 50.28], [1.52, 7.84, 49.54], [-1.37, 6.52, 48.42], [4.43, 1.22, 48.17], [-0.81, 2.02, 48.29], [2.69, 0.41, 48.29], [1.52, 7.84, 46.98], [-1.38, 6.51, 46.28], [1.52, 7.84, 44.99], [-1.96, 7.84, 44.99], [3.28, 0.7, 44.99], [5.57, 1.73, 44.99], [-1.38, 6.52, 43.7], [1.52, 7.84, 43.01], [-1.38, 6.51, 41.72], [4.43, 1.21, 41.72], [-0.78, 2.03, 41.72], [2.67, 0.4, 41.72], [1.52, 7.84, 40.43], [-1.38, 6.51, 39.73], [1.52, 7.83, 38.49], [-1.97, 7.84, 38.55], [3.27, 0.7, 38.44], [5.59, 1.73, 38.4], [-1.36, 6.52, 37.17], [1.47, 7.8, 36.46], [-1.4, 6.49, 35.4], [4.43, 1.18, 35.28], [-0.79, 2.03, 35.09], [2.6, 0.37, 34.89], [1.51, 7.85, 33.92], [0.94, 1.22, 52.86], [3.84, 2.54, 51.33], [0.36, 2.54, 51.77], [2.16, 3.37, 51.69], [4.36, 4.36, 51.69], [0.94, 1.21, 50.28], [3.84, 2.54, 49.54], [0.95, 1.22, 48.42], [3.27, 3.87, 48.17], [-1.97, 4.67, 48.29], [1.53, 3.06, 48.29], [3.85, 2.54, 46.98], [0.94, 1.21, 46.28], [3.84, 2.54, 44.99], [0.36, 2.54, 44.99], [2.12, 3.35, 44.99], [4.41, 4.38, 44.99], [0.94, 1.22, 43.7], [3.84, 2.54, 43.01], [0.94, 1.21, 41.72], [3.26, 3.86, 41.72], [-1.95, 4.68, 41.72], [1.5, 3.05, 41.72], [3.85, 2.54, 40.43], [0.94, 1.21, 39.73], [3.84, 2.55, 38.49], [0.37, 2.54, 38.54], [2.1, 3.34, 38.43], [4.43, 4.38, 38.39], [0.97, 1.22, 37.14], [3.77, 2.53, 36.43], [0.9, 1.19, 35.34], [3.26, 3.79, 34.96], [-1.93, 4.69, 35.04], [1.43, 3.01, 34.92], [3.86, 2.53, 33.84]], "relaxed_positions_A": [[-0.0, 1.15, 7.62], [3.48, 1.13, 8.18], [3.48, 4.51, 9.25], [-0.0, 3.84, 9.59], [1.8, 1.83, 10.25], [5.16, 1.83, 10.25], [3.48, 7.71, 10.79], [-0.0, 7.02, 11.15], [3.48, 2.56, 12.25], [0.0, 2.6, 12.97], [3.48, 5.77, 13.83], [0.0, 5.8, 14.58], [3.48, 1.28, 15.58], [0.0, 0.65, 16.0], [-1.74, 6.53, 16.61], [1.74, 6.53, 16.61], [3.48, 4.46, 17.22], [0.0, 3.83, 17.64], [0.0, 7.25, 18.64], [3.48, 7.29, 19.4], [3.48, 2.51, 20.25], [0.0, 2.54, 21.01], [0.0, 5.96, 22.01], [3.48, 5.33, 22.42], [5.23, 3.26, 23.03], [1.74, 3.26, 23.03], [3.48, 1.2, 23.64], [0.0, 0.57, 24.06], [0.0, 3.99, 25.06], [3.48, 4.02, 25.82], [0.0, 7.19, 26.67], [3.46, 7.22, 27.34], [0.0, 2.69, 28.48], [3.47, 2.05, 28.84], [1.81, 7.84, 29.44], [-1.84, 7.73, 29.41], [0.01, 5.83, 29.99], [3.34, 5.13, 31.22], [0.06, 0.69, 31.38], [3.43, 0.71, 32.06], [-0.22, 3.87, 52.88], [2.69, 5.19, 51.35], [-0.8, 5.19, 51.79], [1.0, 6.02, 51.71], [3.2, 7.01, 51.71], [-0.22, 3.87, 50.3], [2.68, 5.19, 49.56], [-0.21, 3.87, 48.44], [2.11, 6.52, 48.19], [-3.13, 7.32, 48.31], [0.37, 5.72, 48.31], [2.69, 5.19, 47.0], [-0.22, 3.87, 46.3], [2.69, 5.19, 45.01], [-0.8, 5.19, 45.01], [0.96, 6.0, 45.01], [3.25, 7.03, 45.01], [-0.22, 3.87, 43.72], [2.68, 5.19, 43.03], [-0.22, 3.87, 41.74], [2.11, 6.52, 41.74], [-3.11, 7.33, 41.74], [0.35, 5.71, 41.74], [2.69, 5.19, 40.45], [-0.22, 3.87, 39.75], [2.68, 5.19, 38.29], [-0.8, 5.19, 38.55], [0.95, 6.0, 38.46], [3.27, 7.04, 38.41], [-0.2, 3.89, 37.15], [2.64, 5.17, 36.41], [-0.22, 3.87, 35.35], [2.09, 6.49, 34.96], [-3.09, 7.32, 35.06], [0.29, 5.68, 34.95], [2.71, 5.19, 33.78], [-1.38, 6.52, 52.88], [1.52, 7.84, 51.35], [-1.96, 7.84, 51.79], [3.33, 0.72, 51.71], [5.53, 1.71, 51.71], [-1.38, 6.52, 50.3], [1.52, 7.84, 49.56], [-1.37, 6.52, 48.44], [4.44, 1.22, 48.19], [-0.8, 2.02, 48.31], [2.69, 0.42, 48.31], [1.53, 7.84, 47.0], [-1.38, 6.52, 46.3], [1.52, 7.84, 45.01], [-1.96, 7.84, 45.01], [3.28, 0.7, 45.01], [5.57, 1.73, 45.01], [-1.38, 6.52, 43.72], [1.52, 7.84, 43.03], [-1.38, 6.52, 41.74], [4.43, 1.22, 41.74], [-0.78, 2.03, 41.74], [2.67, 0.41, 41.74], [1.53, 7.84, 40.45], [-1.38, 6.52, 39.75], [1.53, 7.83, 38.47], [-1.96, 7.85, 38.53], [3.27, 0.7, 38.46], [5.59, 1.74, 38.41], [-1.36, 6.53, 37.15], [1.48, 7.81, 36.47], [-1.39, 6.51, 35.37], [4.45, 1.2, 35.24], [-0.78, 2.04, 35.08], [2.61, 0.37, 34.88], [1.51, 7.86, 33.92], [0.94, 1.22, 52.88], [3.85, 2.54, 51.35], [0.36, 2.54, 51.79], [2.16, 3.37, 51.71], [4.37, 4.36, 51.71], [0.94, 1.22, 50.3], [3.84, 2.54, 49.56], [0.95, 1.22, 48.44], [3.28, 3.87, 48.19], [-1.97, 4.67, 48.31], [1.53, 3.06, 48.31], [3.85, 2.54, 47.0], [0.94, 1.22, 46.3], [3.85, 2.54, 45.01], [0.36, 2.54, 45.01], [2.12, 3.35, 45.01], [4.41, 4.38, 45.01], [0.94, 1.22, 43.72], [3.85, 2.54, 43.03], [0.94, 1.22, 41.74], [3.27, 3.87, 41.74], [-1.94, 4.68, 41.74], [1.51, 3.06, 41.74], [3.85, 2.54, 40.45], [0.94, 1.22, 39.75], [3.84, 2.55, 38.45], [0.37, 2.54, 38.52], [2.11, 3.35, 38.45], [4.43, 4.38, 38.42], [0.98, 1.23, 37.13], [3.78, 2.54, 36.45], [0.92, 1.2, 35.32], [3.26, 3.81, 34.97], [-1.92, 4.69, 34.99], [1.44, 3.03, 34.92], [3.87, 2.53, 33.86]], "largest_force_eV_per_A": 0.022}, "notes_on_the_results": {"warnings": ["The slab of TiO₂ carries a field, by which its levels are put 0.33 eV lower at the interface than in its middle. The values are less sure for that.", "In the slab of TiO₂, the elements' potentials have shifted from the bulk's by amounts that differ by 0.39 eV, and their mean places its edges.", "In r²SCAN's narrower gaps the two crystals' bands overlap, so charge that passes between them may make the offsets too small."]}, "run_times": ["structure search with the learned potential PET-MAD and D3 (148 atoms): 325 s on 16 vCPUs (AMD EPYC).", "r²SCAN+rVV10 potentials and edges of a bulk crystal in our DFT code, 2 runs (6 to 10 atoms): 4 to 10 s each on 16 vCPUs (AMD EPYC).", "HSE06 band edges of a bulk crystal in our DFT code, 2 runs (6 to 10 atoms): 6 to 20 s each on 16 vCPUs (AMD EPYC).", "r²SCAN+rVV10 relaxation of a slab in our DFT code, 3 runs (40 to 148 atoms): 66 to 574 s each on 16 vCPUs (Intel Xeon).", "r²SCAN+rVV10 single point of a slab in our DFT code, 3 runs (40 to 148 atoms): 66 to 321 s each on 16 vCPUs (Intel Xeon)."]}